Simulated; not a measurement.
{"material": "P6/mmm MgB₂(10-10) on P-3m1 Pd₃P₂S₈(0001)", "family": "metals on semiconductors and insulators", "design": {"substrate": "Pd3P2S8", "film": "MgB2", "fit": 1}, "method": "One abrupt interface between two stoichiometric slabs in vacuum, at 0 K, with the film strained to the substrate. Indices are on the axes of each space group's standard setting. Each crystal was relaxed beforehand in r²SCAN+rVV10 in VASP. The learned potential PET-MAD ranked its faces and endings, and with D3 chose the arrangement, and but for magnetic metals and some other magnets set the film's thinning and inner displacements and each slab's far face, which DFT holds as they are. r²SCAN+rVV10 in our DFT code (PAW, 480 eV, dipole correction) relaxed up to 6 Å on each side of the interface, and the same atoms of each slab alone, for up to three pairs of endings. The values are those of the pair with the highest work of separation less the cost of its two cuts, which is the potential's less what the bare slabs gain in DFT. Band edges are those of the unstrained bulk crystals in HSE06, plus any spin–orbit shift from r²SCAN in VASP, lined up by the atoms' potentials in each slab's middle, and followed to the interface along any field there.", "check_against_measurements": {"summary": "The barriers were compared with published measurements on 249 pairs, whatever face was measured and with a pair's two barriers related by its measured gap, and were 0.45 eV off for electrons and 0.53 for holes (root mean square), with the largest misses on wide gaps. Their differences between two substrates under one metal beat predicting none, though for electrons only narrowly without the gaps of over 5 eV, but those between two metals on one substrate didn't: they were 0.44 eV off against 0.38, though 70% of those measured at 0.2 eV or more had the right sign. The works were compared with those of 62 pairs, mostly from liquid drops on ceramics or glass and then raised by 28% (the median by which the solid metals' calculated surface energies exceed their liquids' measured surface tensions), and were 0.76 J/m² too high on average, most of all on nitrides, SiC and diamond, and their differences were worse than predicting none (1.04 against 0.54 J/m²). The dipole is unchecked. Where two metals' barriers were calculated to differ by 0.65 eV or more, the measured difference was typically a third of that, so a ranking of metals is the calculation's, and may not hold in real contacts. The 25 electron barriers that were calculated at 0.6 eV or less, with 1.5 eV or more for holes, were 0.5 eV too low on average. About a fifth of the library was added after this comparison: most of its magnets, ordered alloys and semimetals, every crystal of over 24 atoms, and those with Pr, Nd or a noble gas. Eleven electron barriers with those metals, seven of them Cr's, were then 0.77 eV off, or 0.43 without Cr on BN, which was 2.2 eV too low. Three more were stopped unfinished.", "properties": {"electron barrier": {"bar": "missed, with an error in a change of substrate of 0.63 eV, against a bar of 0.40 and 1.31 for predicting no change", "least_change_taken_as_resolved": "0.65 eV"}, "hole barrier": {"bar": "missed, with an error in a change of substrate of 0.80 eV, against a bar of 0.40 and 1.71 for predicting no change", "least_change_taken_as_resolved": "0.8 eV"}}, "failed": {"a barrier's change between two metals on one substrate": "an error of 0.44 eV, against a bar of 0.40 and 0.38 for predicting no change", "work of separation": "an error in a change of 1.04 J/m², against a bar of 0.45 and 0.54 for predicting no change"}}, "warnings": ["Nothing tests whether the two crystals would react, or whether this interface could be grown. Other faces, endings or oxygen contents can give very different values."], "caution": "Some of these results are doubtful; see the notes after them.", "substrate": {"formula": "Pd3P2S8", "space_group": "P-3m1", "lattice_lengths_A": [6.863, 6.863, 7.261], "face": "(0001)", "cells_in_the_ending": 1, "outer_planes_before_relaxing": "S, P at 1.9 Å, S₃ at 3.0 Å", "hse06_gap_eV": 2.52, "r2scan_rvv10_gap_without_spin_orbit_coupling_eV": 1.69, "spin_orbit_coupling_included": true, "bare_ionisation_energy_eV": 7.01, "bare_electron_affinity_eV": 4.49}, "film": {"formula": "MgB2", "space_group": "P6/mmm", "lattice_lengths_A": [3.068, 3.068, 3.491], "face": "(10-10)", "cells_in_the_ending": 1, "outer_planes_before_relaxing": "Mg, B at 0.9 Å, B at 1.8 Å, Mg at 2.7 Å", "note": "The lattice lengths are the unstrained crystal's, and the bare levels the strained film's.", "bare_work_function_eV": 3.77}, "fit": "4 cells of MgB₂(10-10) on 1 of Pd₃P₂S₈(0001), with [2-42-3] along [11-20], in 40.8 Å² and 99 atoms; the film is strained by −1.7% and −3.1% in the plane and +0.2% along its normal", "values": {"electron_barrier_eV": 0.55, "hole_barrier_eV": 1.98, "work_of_separation_J_per_m2": 0.86, "shortest_distance_across_A": 1.98, "interface_dipole_eV": -1.26}, "standard_errors": {}, "definitions": {"electron_barrier_eV": "The substrate's conduction edge less the Fermi level.", "hole_barrier_eV": "The Fermi level less the substrate's valence edge.", "work_of_separation_J_per_m2": "The energy to part the interface into two relaxed slabs, with the film still strained.", "shortest_distance_across_A": "The shortest distance between an atom of the substrate and one of the film.", "interface_dipole_eV": "How far joining raises the film's levels against the substrate's, from where a common vacuum level puts them."}, "search": ["the learned potential PET-MAD, with D3's dispersion, relaxed 32 placings of 2 pairs of endings, and has a work of separation of 0.64 J/m² for this one", "Pd₃P₂S₈ ends, before relaxing and in one cell of its face, in S, P at 1.9 Å, S₃ at 3.0 Å", "MgB₂ ends, before relaxing and in one cell of its face, in Mg, B at 0.9 Å, B at 1.8 Å, Mg at 2.7 Å"], "other_endings": ["in the same DFT with MgB₂ ending in B, B at 0.9 Å, Mg at 1.8 Å, B at 2.7 Å, which ranks 0.49 J/m² behind: electron barrier 0.50 eV, hole barrier 2.03 eV, dipole −0.52 eV and work of separation 0.36 J/m² (its joined cell's furthest atom, of S, moved 1.18 Å)"], "bonding": "shortest distance across 1.98 Å (B–S, the film's atom first); contacts within 1.17 times their covalent radii and 0.7 Å of both atoms' shortest: B–S 2.5 per nm² at 1.98 Å, Mg–S 9.8 per nm² at 2.53 Å", "structure": {"cell_A": [[6.863, 0.0, 0.0], [-3.432, 5.944, 0.0], [0.0, 0.0, 50.4]], "symbols": "S P S S S Pd Pd Pd S S S P S S P S S S Pd Pd Pd S S S P S S P S S S Pd Pd Pd S S S P S B B Mg B B Mg B B Mg B B Mg B B Mg B B Mg B B Mg B B Mg B B Mg B B Mg B B Mg B B Mg B B Mg B B Mg B B Mg B B Mg B B Mg B B Mg B B Mg B B Mg", "substrate_atoms": 39, "positions_from_the_learned_potential_A": [[3.43, 1.98, 6.78], [3.43, 1.99, 8.68], [3.43, 3.82, 9.75], [1.84, 1.07, 9.75], [5.02, 1.07, 9.75], [-1.71, 2.98, 11.11], [1.71, 2.98, 11.1], [3.43, 0.0, 11.1], [0.0, 2.13, 12.46], [1.58, 4.88, 12.46], [-1.59, 4.88, 12.46], [-0.0, 3.96, 13.52], [3.43, 1.98, 14.04], [-0.0, 3.96, 15.42], [3.43, 1.98, 15.95], [3.43, 3.81, 17.0], [1.85, 1.07, 17.0], [5.02, 1.07, 17.0], [5.15, 2.97, 18.36], [1.72, 2.97, 18.36], [3.43, 0.0, 18.36], [-0.0, 2.13, 19.73], [1.59, 4.88, 19.73], [-1.59, 4.88, 19.73], [-0.0, 3.96, 20.78], [3.43, 1.98, 21.3], [-0.0, 3.96, 22.69], [3.43, 1.98, 23.21], [3.44, 3.8, 24.31], [1.86, 1.06, 24.31], [5.01, 1.07, 24.31], [5.12, 2.95, 25.67], [1.75, 2.95, 25.66], [3.44, 0.03, 25.67], [0.01, 2.08, 27.03], [1.64, 4.9, 27.03], [-1.62, 4.9, 27.05], [0.01, 3.96, 27.92], [0.02, 3.95, 30.06], [3.89, 1.71, 43.62], [5.18, 0.97, 43.11], [4.74, 3.2, 42.08], [5.17, 0.97, 41.24], [6.46, 0.23, 40.38], [-0.84, 2.46, 39.47], [3.88, 1.71, 38.62], [5.17, 0.97, 37.73], [4.74, 3.2, 36.85], [5.17, 0.97, 35.97], [6.46, 0.23, 35.1], [-0.85, 2.43, 34.24], [3.89, 1.71, 33.3], [5.17, 0.97, 32.49], [0.44, 1.7, 31.54], [1.32, 3.2, 43.62], [2.6, 2.46, 43.11], [2.17, 4.69, 42.08], [2.6, 2.46, 41.24], [3.89, 1.71, 40.38], [3.45, 3.94, 39.47], [1.31, 3.2, 38.62], [2.6, 2.46, 37.73], [2.17, 4.69, 36.85], [2.6, 2.46, 35.96], [3.88, 1.72, 35.1], [3.46, 3.95, 34.23], [1.32, 3.2, 33.29], [2.61, 2.46, 32.52], [4.73, 3.19, 31.55], [6.46, 0.23, 43.62], [-2.55, 5.43, 43.11], [0.45, 1.71, 42.08], [-2.55, 5.43, 41.24], [-1.26, 4.69, 40.38], [1.74, 0.97, 39.47], [6.46, 0.23, 38.62], [-2.55, 5.43, 37.73], [0.45, 1.72, 36.85], [-2.55, 5.43, 35.96], [-1.26, 4.69, 35.11], [1.74, 0.97, 34.23], [6.46, 0.23, 33.3], [-2.55, 5.44, 32.52], [3.03, 0.24, 31.55], [-1.26, 4.68, 43.62], [0.03, 3.94, 43.11], [3.03, 0.23, 42.08], [0.03, 3.94, 41.24], [1.31, 3.2, 40.38], [0.88, 5.43, 39.47], [-1.26, 4.68, 38.62], [0.02, 3.94, 37.73], [3.02, 0.23, 36.85], [0.03, 3.94, 35.97], [1.31, 3.2, 35.11], [0.9, 5.46, 34.24], [-1.27, 4.69, 33.29], [0.03, 3.95, 32.66], [2.18, 4.7, 31.54]], "relaxed_positions_A": [[3.43, 1.98, 6.78], [3.43, 1.99, 8.68], [3.43, 3.82, 9.75], [1.84, 1.07, 9.75], [5.02, 1.07, 9.75], [-1.71, 2.98, 11.11], [1.71, 2.98, 11.1], [3.43, 0.0, 11.1], [0.0, 2.13, 12.46], [1.58, 4.88, 12.46], [-1.59, 4.88, 12.46], [0.0, 3.96, 13.52], [3.43, 1.98, 14.04], [0.0, 3.96, 15.42], [3.43, 1.98, 15.95], [3.43, 3.81, 17.0], [1.85, 1.07, 17.0], [5.02, 1.07, 17.0], [5.15, 2.97, 18.36], [1.72, 2.97, 18.36], [3.43, 0.0, 18.36], [0.0, 2.13, 19.73], [1.59, 4.88, 19.73], [-1.59, 4.88, 19.73], [0.0, 3.96, 20.78], [3.43, 1.98, 21.3], [0.0, 3.96, 22.69], [3.43, 1.98, 23.21], [3.43, 3.82, 24.25], [1.84, 1.07, 24.25], [5.02, 1.06, 24.25], [5.14, 2.97, 25.6], [1.71, 2.97, 25.6], [3.43, 0.0, 25.6], [-0.0, 2.15, 26.97], [1.57, 4.87, 26.97], [-1.59, 4.88, 26.95], [-0.02, 3.97, 28.1], [0.05, 3.93, 31.22], [3.92, 1.7, 44.32], [5.2, 0.96, 43.81], [4.77, 3.19, 42.78], [5.2, 0.96, 41.94], [6.49, 0.22, 41.08], [-0.81, 2.45, 40.18], [3.91, 1.7, 39.32], [5.2, 0.96, 38.43], [4.77, 3.19, 37.55], [5.2, 0.96, 36.66], [6.49, 0.21, 35.78], [-0.82, 2.43, 34.88], [3.91, 1.7, 33.97], [5.2, 0.96, 33.14], [0.46, 1.62, 32.15], [1.34, 3.19, 44.32], [2.63, 2.45, 43.81], [2.2, 4.68, 42.78], [2.63, 2.45, 41.94], [3.91, 1.7, 41.08], [3.48, 3.93, 40.18], [1.34, 3.19, 39.32], [2.63, 2.45, 38.43], [2.19, 4.68, 37.55], [2.62, 2.45, 36.67], [3.9, 1.71, 35.78], [3.48, 3.93, 34.9], [1.34, 3.19, 33.98], [2.61, 2.45, 33.21], [4.71, 3.13, 32.16], [6.49, 0.22, 44.32], [-2.52, 5.42, 43.81], [0.48, 1.7, 42.78], [-2.52, 5.42, 41.94], [-1.23, 4.68, 41.08], [1.77, 0.96, 40.18], [6.49, 0.22, 39.32], [-2.52, 5.42, 38.43], [0.48, 1.7, 37.55], [-2.52, 5.42, 36.67], [-1.24, 4.68, 35.77], [1.77, 0.96, 34.9], [6.49, 0.22, 33.97], [-2.51, 5.41, 33.21], [3.08, 0.3, 32.16], [-1.23, 4.67, 44.32], [0.06, 3.93, 43.81], [3.06, 0.22, 42.78], [0.05, 3.93, 41.94], [1.34, 3.19, 41.08], [0.91, 5.42, 40.18], [-1.24, 4.67, 39.32], [0.05, 3.93, 38.43], [3.05, 0.22, 37.55], [0.05, 3.93, 36.67], [1.34, 3.19, 35.77], [0.92, 5.43, 34.88], [-1.23, 4.67, 33.98], [0.05, 3.93, 33.2], [2.26, 4.74, 32.15]], "largest_force_eV_per_A": 0.018}, "notes_on_the_results": {"known_limit": "The crystals have begun to react or mix, which the values include, where atoms have lost at least half of their shortest bonds to their own crystal and are bonded to the other: 1 S of Pd₃P₂S₈ (from P to B). Against measurements of liquid metals on crystals with a gap, this method's works of separation did worse than predicting no change. They are those of ideal, clean faces, and can be many times the measured ones, above all on diamond, SiC and nitrides.", "warnings": ["The joined cell has rearranged, moving an atom of S in Pd₃P₂S₈ by 1.3 Å, and another search could end elsewhere."]}, "run_times": ["structure search with the learned potential PET-MAD and D3 (99 atoms): 152 s on 16 vCPUs (AMD EPYC).", "r²SCAN+rVV10 potentials and edges of a bulk crystal in our DFT code (13 atoms): 12 s on 16 vCPUs (Intel Xeon).", "HSE06 band edges of a bulk crystal in our DFT code (13 atoms): 12 s on 16 vCPUs (AMD EPYC).", "r²SCAN+rVV10 relaxation of a slab in our DFT code, 5 runs (39 to 99 atoms): 49 to 763 s each on 16 vCPUs (AMD EPYC, Intel Xeon).", "r²SCAN+rVV10 single point of a slab in our DFT code, 5 runs (39 to 99 atoms): 38 to 286 s each on 16 vCPUs (AMD EPYC, Intel Xeon)."]}